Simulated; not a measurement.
{"series": "Metals in amorphous GeSe", "what_changes": "the metal", "about": "These values are gathered from the members' own records, and the series may have further members that aren't given here. A pair of members is compared in the methods that have both. The methods disagree on it if two put it in opposite orders, each by more than any stated margin, and it's otherwise too close to tell if one is within that margin. Signs are counted likewise. A percentage is null where the mean size is within the margin. Agreement between methods doesn't show that they're right.", "quantities": [{"quantity": "the energy of solution from its own crystal, at the stablest charge with the Fermi level at mid-gap, in eV", "methods_and_checks": ["Plane-wave PAW DFT, at Γ, as means over one to four periodic amorphous cells. The cells were quenched by a learned potential, or built by bond switching with an assumed chemistry and annealed by one, and then relaxed by DFT. r²SCAN found the structures. The other methods are single points at its lowest sites and its one or two highest tops, and may themselves prefer others. DD-PBE0 is PBE0 with 1/ε∞ of exact exchange. The guest is one added atom, and a charge is the whole cell's. No energy of solution was checked against a measurement. Mid-gap is at another absolute energy in each film. A missed site leaves an energy too high, most often for a metal that reacts with the film."]}, {"quantity": "the energy of solution from the free atom, at the stablest charge with the Fermi level at mid-gap, in eV", "methods_and_checks": ["Plane-wave PAW DFT, at Γ, as means over one to four periodic amorphous cells. The cells were quenched by a learned potential, or built by bond switching with an assumed chemistry and annealed by one, and then relaxed by DFT. r²SCAN found the structures. The other methods are single points at its lowest sites and its one or two highest tops, and may themselves prefer others. DD-PBE0 is PBE0 with 1/ε∞ of exact exchange. The guest is one added atom, and a charge is the whole cell's. No energy of solution was checked against a measurement. Mid-gap is at another absolute energy in each film. A missed site leaves an energy too high, most often for a metal that reacts with the film."], "members": [{"member": "Li", "note": "Its charge is +1. r²SCAN's cells give -3.26 and -3.40.", "r²SCAN": -3.33, "r²SCAN+rVV10": -3.43, "PBEsol": -3.4, "HSE06": -3.26, "DD-PBE0": -3.23}, {"member": "Be", "note": "Its charge is 0. r²SCAN's cells give -4.87 and -4.69. No lower charge than the stablest was tried.", "r²SCAN": -4.78, "r²SCAN+rVV10": -4.91, "PBEsol": -4.73, "HSE06": -4.64, "DD-PBE0": -4.52}, {"member": "Na", "note": "Its charge is +1. r²SCAN's cells give -2.85 and -2.87.", "r²SCAN": -2.86, "r²SCAN+rVV10": -3.01, "PBEsol": -2.85, "HSE06": -2.71, "DD-PBE0": -2.64}, {"member": "Mg", "note": "Its charge is 0. r²SCAN's cells give -3.79 and -3.51. No lower charge than the stablest was tried.", "r²SCAN": -3.65, "r²SCAN+rVV10": -3.88, "PBEsol": -3.77, "HSE06": -3.33, "DD-PBE0": -3.36}, {"member": "Al", "note": "Its charge is +1. r²SCAN's cells give -4.85 and -4.47.", "r²SCAN": -4.66, "r²SCAN+rVV10": -4.88, "PBEsol": -4.73, "HSE06": -4.45, "DD-PBE0": -4.29}, {"member": "Ca", "note": "Its charge is 0. r²SCAN's cells give -5.81 and -5.46. No lower charge than the stablest was tried.", "r²SCAN": -5.64, "r²SCAN+rVV10": -5.94, "PBEsol": -5.54, "HSE06": -5.19, "DD-PBE0": -5.1}, {"member": "Sc", "note": "Its charge is +1. r²SCAN's cells give -7.35 and -7.06.", "r²SCAN": -7.2, "r²SCAN+rVV10": -7.53, "PBEsol": -7.72, "HSE06": -6.75, "DD-PBE0": -6.91}, {"member": "Ti", "note": "Its charge is 0 in r²SCAN, r²SCAN+rVV10, PBEsol and DD-PBE0; +1 in HSE06. r²SCAN's cells give -6.98 and -6.50. No lower charge than the stablest was tried.", "r²SCAN": -6.74, "r²SCAN+rVV10": -7.06, "PBEsol": -8.24, "HSE06": -6.2, "DD-PBE0": -6.91}, {"member": "V", "note": "Its charge is 0. r²SCAN's cells give -5.90 and -5.40. No lower charge than the stablest was tried.", "r²SCAN": -5.65, "r²SCAN+rVV10": -5.95, "PBEsol": -6.42, "HSE06": -5.18, "DD-PBE0": -5.39}, {"member": "Cr", "note": "Its charge is +1 in r²SCAN, r²SCAN+rVV10, PBEsol and DD-PBE0; 0 in HSE06. r²SCAN's cells give -4.07 and -3.95. No lower charge than the stablest was tried.", "r²SCAN": -4.01, "r²SCAN+rVV10": -4.31, "PBEsol": -4.78, "HSE06": -3.61, "DD-PBE0": -3.81}, {"member": "Mn", "note": "Its charge is 0 in r²SCAN, r²SCAN+rVV10, HSE06 and DD-PBE0; +1 in PBEsol. r²SCAN's cells give -4.16 and -4.38. No lower charge than the stablest was tried. Some have doubts on their site or state.", "r²SCAN": -4.27, "r²SCAN+rVV10": -4.55, "PBEsol": -4.74, "HSE06": -3.73, "DD-PBE0": -3.86}, {"member": "Fe", "note": "Its charge is 0 in r²SCAN, r²SCAN+rVV10, HSE06 and DD-PBE0; −1 in PBEsol. r²SCAN's cells give -4.54 and -4.30. No lower charge than the stablest was tried.", "r²SCAN": -4.42, "r²SCAN+rVV10": -4.7, "PBEsol": -5.07, "HSE06": -3.73, "DD-PBE0": -3.97}, {"member": "Co", "note": "Its charge is 0 in r²SCAN, r²SCAN+rVV10, HSE06 and DD-PBE0; +1 in PBEsol. r²SCAN's cells give -4.83 and -4.78. Some have doubts on their site or state.", "r²SCAN": -4.8, "r²SCAN+rVV10": -5.09, "PBEsol": -6.06, "HSE06": -3.63, "DD-PBE0": -4.41}, {"member": "Ni", "note": "Its charge is 0. r²SCAN's cells give -5.12 and -4.78.", "r²SCAN": -4.95, "r²SCAN+rVV10": -5.23, "PBEsol": -5.99, "HSE06": -3.73, "DD-PBE0": -4.49}, {"member": "Cu", "note": "Its charge is −1 in r²SCAN and r²SCAN+rVV10; +1 in PBEsol, HSE06 and DD-PBE0. r²SCAN's cells give -4.07 and -3.76. No lower charge than the stablest was tried.", "r²SCAN": -3.92, "r²SCAN+rVV10": -4.19, "PBEsol": -4.11, "HSE06": -3.16, "DD-PBE0": -3.32}, {"member": "Zn", "note": "No lower charge than the stablest was tried.", "r²SCAN": -2.24, "r²SCAN+rVV10": -2.52, "PBEsol": -2.39, "HSE06": -1.97, "DD-PBE0": -1.85}, {"member": "Ga", "note": "Its charge is +1. r²SCAN's cells give -3.05 and -2.83. Some have doubts on their site or state.", "r²SCAN": -2.94, "r²SCAN+rVV10": -3.22, "PBEsol": -3.22, "HSE06": -2.76, "DD-PBE0": -2.62}, {"member": "Rb", "note": "Its charge is +1. r²SCAN's cells give -3.06 and -2.67.", "r²SCAN": -2.86, "r²SCAN+rVV10": -3.18, "PBEsol": -2.98, "HSE06": -2.63, "DD-PBE0": -2.6}, {"member": "Sr", "note": "Its charge is 0. r²SCAN's cells give -5.60 and -5.09. No lower charge than the stablest was tried.", "r²SCAN": -5.35, "r²SCAN+rVV10": -5.72, "PBEsol": -5.44, "HSE06": -4.92, "DD-PBE0": -4.88}, {"member": "Y", "note": "Its charge is +1. r²SCAN's cells give -7.91 and -7.71.", "r²SCAN": -7.81, "r²SCAN+rVV10": -8.21, "PBEsol": -8.33, "HSE06": -7.64, "DD-PBE0": -7.6}, {"member": "Zr", "note": "Its charge is 0. r²SCAN's cells give -8.35 and -8.18. No lower charge than the stablest was tried.", "r²SCAN": -8.26, "r²SCAN+rVV10": -8.68, "PBEsol": -9.49, "HSE06": -8.26, "DD-PBE0": -8.5}, {"member": "Nb", "note": "Its charge is 0 in r²SCAN, r²SCAN+rVV10 and HSE06; +1 in PBEsol and DD-PBE0. r²SCAN's cells give -7.50 and -7.17. No lower charge than the stablest was tried.", "r²SCAN": -7.33, "r²SCAN+rVV10": -7.76, "PBEsol": -8.65, "HSE06": -7.09, "DD-PBE0": -7.43}, {"member": "Mo", "note": "Its charge is 0. r²SCAN's cells give -6.51 and -5.33. No lower charge than the stablest was tried. Some have doubts on their site or state.", "r²SCAN": -5.92, "r²SCAN+rVV10": -6.33, "PBEsol": -7.37, "HSE06": -5.56, "DD-PBE0": -6.06}, {"member": "Ru", "note": "Its charge is 0. r²SCAN's cells give -6.87 and -7.97.", "r²SCAN": -7.42, "r²SCAN+rVV10": -7.8, "PBEsol": -8.65, "HSE06": -6.7, "DD-PBE0": -7.13}, {"member": "Rh", "note": "Its charge is 0 in r²SCAN and r²SCAN+rVV10; +1 in PBEsol, HSE06 and DD-PBE0. r²SCAN's cells give -6.29 and -6.29.", "r²SCAN": -6.29, "r²SCAN+rVV10": -6.68, "PBEsol": -7.53, "HSE06": -5.56, "DD-PBE0": -6.01}, {"member": "Pd", "note": "Its charge is 0. r²SCAN's cells give -4.62 and -4.73.", "r²SCAN": -4.67, "r²SCAN+rVV10": -5.05, "PBEsol": -5.2, "HSE06": -3.76, "DD-PBE0": -4.05}, {"member": "Ag", "note": "Its charge is −1 in r²SCAN, r²SCAN+rVV10, PBEsol and DD-PBE0; +1 in HSE06. r²SCAN's cells give -2.95 and -2.62. No lower charge than the stablest was tried.", "r²SCAN": -2.78, "r²SCAN+rVV10": -3.15, "PBEsol": -3.2, "HSE06": -2.35, "DD-PBE0": -2.39}, {"member": "Cd", "note": "Its charge is 0. r²SCAN's cells give -1.58 and -1.59. No lower charge than the stablest was tried.", "r²SCAN": -1.58, "r²SCAN+rVV10": -1.95, "PBEsol": -1.76, "HSE06": -1.32, "DD-PBE0": -1.16}, {"member": "In", "note": "Its charge is +1. r²SCAN's cells give -2.58 and -2.83.", "r²SCAN": -2.71, "r²SCAN+rVV10": -3.09, "PBEsol": -3.12, "HSE06": -2.53, "DD-PBE0": -2.45}, {"member": "Sn", "note": "Its charge is 0. r²SCAN's cells give -3.29 and -3.08. No lower charge than the stablest was tried.", "r²SCAN": -3.19, "r²SCAN+rVV10": -3.59, "PBEsol": -3.87, "HSE06": -3.03, "DD-PBE0": -3.11}, {"member": "Sb", "note": "Its charge is +1. r²SCAN's cells give -1.93 and -2.08.", "r²SCAN": -2.01, "r²SCAN+rVV10": -2.44, "PBEsol": -2.99, "HSE06": -1.95, "DD-PBE0": -2.1}, {"member": "Cs", "r²SCAN": -2.79, "r²SCAN+rVV10": -3.2, "PBEsol": -2.93, "HSE06": -2.53, "DD-PBE0": -2.45}, {"member": "Ba", "note": "Its charge is 0. r²SCAN's cells give -6.03 and -5.61. No lower charge than the stablest was tried.", "r²SCAN": -5.82, "r²SCAN+rVV10": -6.26, "PBEsol": -5.64, "HSE06": -5.37, "DD-PBE0": -5.15}, {"member": "La", "note": "Its charge is +1. r²SCAN's cells give -8.03 and -7.90.", "r²SCAN": -7.97, "r²SCAN+rVV10": -8.46, "PBEsol": -8.85, "HSE06": -7.86, "DD-PBE0": -7.91}, {"member": "Hf", "note": "Its charge is 0. r²SCAN's cells give -8.86 and -8.39. No lower charge than the stablest was tried.", "r²SCAN": -8.63, "r²SCAN+rVV10": -9.03, "PBEsol": -9.38, "HSE06": -8.3, "DD-PBE0": -8.45}, {"member": "Ta", "note": "Its charge is +1 in r²SCAN and HSE06; 0 in r²SCAN+rVV10, PBEsol and DD-PBE0. r²SCAN's cells give -8.27 and -8.39. No lower charge than the stablest was tried. Some have doubts on their site or state.", "r²SCAN": -8.33, "r²SCAN+rVV10": -8.77, "PBEsol": -9.7, "HSE06": -8.02, "DD-PBE0": -8.29}, {"member": "W", "note": "Its charge is 0. r²SCAN's cells give -6.81 and -6.89. No lower charge than the stablest was tried.", "r²SCAN": -6.85, "r²SCAN+rVV10": -7.3, "PBEsol": -8.29, "HSE06": -6.53, "DD-PBE0": -6.96}, {"member": "Re", "note": "Its charge is +1. r²SCAN's cells give -6.44 and -6.72.", "r²SCAN": -6.58, "r²SCAN+rVV10": -7.02, "PBEsol": -8.0, "HSE06": -6.06, "DD-PBE0": -6.45}, {"member": "Os", "note": "Its charge is 0. r²SCAN's cells give -7.97 and -8.08.", "r²SCAN": -8.03, "r²SCAN+rVV10": -8.45, "PBEsol": -9.28, "HSE06": -7.59, "DD-PBE0": -7.81}, {"member": "Ir", "note": "Its charge is +1. r²SCAN's cells give -7.83 and -7.77.", "r²SCAN": -7.8, "r²SCAN+rVV10": -8.25, "PBEsol": -9.11, "HSE06": -7.31, "DD-PBE0": -7.63}, {"member": "Pt", "note": "Its charge is 0. r²SCAN's cells give -6.42 and -6.47.", "r²SCAN": -6.45, "r²SCAN+rVV10": -6.88, "PBEsol": -7.17, "HSE06": -5.77, "DD-PBE0": -5.96}, {"member": "Au", "note": "Its charge is −1. r²SCAN's cells give -3.62 and -3.18. No lower charge than the stablest was tried.", "r²SCAN": -3.4, "r²SCAN+rVV10": -3.83, "PBEsol": -3.85, "HSE06": -2.81, "DD-PBE0": -2.91}, {"member": "Tl", "r²SCAN": -2.49, "r²SCAN+rVV10": -2.89, "PBEsol": -2.81, "HSE06": -2.28, "DD-PBE0": -2.28}, {"member": "Pb", "note": "Its charge is 0. r²SCAN's cells give -3.32 and -3.09. No lower charge than the stablest was tried.", "r²SCAN": -3.21, "r²SCAN+rVV10": -3.66, "PBEsol": -3.94, "HSE06": -3.04, "DD-PBE0": -3.12}, {"member": "Bi", "note": "Its charge is −1 in r²SCAN and r²SCAN+rVV10; +1 in PBEsol, HSE06 and DD-PBE0. r²SCAN's cells give -1.89 and -1.80. No lower charge than the stablest was tried. Some have doubts on their site or state.", "r²SCAN": -1.85, "r²SCAN+rVV10": -2.31, "PBEsol": -2.93, "HSE06": -1.77, "DD-PBE0": -1.96}], "agreement": {"margin": 0.2, "all methods": {"on_each_member's_sign": {"agree": 45, "disagree": 0}, "on_each_pair's_order": {"agree": 863, "disagree": 34, "too_close_to_tell": 93}}, "r²SCAN+rVV10 against r²SCAN": {"on_each_member's_sign": {"agree": 45, "disagree": 0}, "on_each_pair's_order": {"agree": 936, "disagree": 0, "too_close_to_tell": 54}, "mean_difference": -0.353, "mean_absolute_difference_as_percent_of_the_mean_size": 7.1, "mean_absolute_difference_in_changes_between_members_as_percent_of_their_mean_size": 4.2}, "PBEsol against r²SCAN": {"on_each_member's_sign": {"agree": 45, "disagree": 0}, "on_each_pair's_order": {"agree": 890, "disagree": 16, "too_close_to_tell": 84}, "mean_difference": -0.662, "mean_absolute_difference_as_percent_of_the_mean_size": 13.6, "mean_absolute_difference_in_changes_between_members_as_percent_of_their_mean_size": 24.5}, "HSE06 against r²SCAN": {"on_each_member's_sign": {"agree": 45, "disagree": 0}, "on_each_pair's_order": {"agree": 913, "disagree": 2, "too_close_to_tell": 75}, "mean_difference": 0.397, "mean_absolute_difference_as_percent_of_the_mean_size": 8.0, "mean_absolute_difference_in_changes_between_members_as_percent_of_their_mean_size": 12.4}, "DD-PBE0 against r²SCAN": {"on_each_member's_sign": {"agree": 45, "disagree": 0}, "on_each_pair's_order": {"agree": 918, "disagree": 1, "too_close_to_tell": 71}, "mean_difference": 0.244, "mean_absolute_difference_as_percent_of_the_mean_size": 5.7, "mean_absolute_difference_in_changes_between_members_as_percent_of_their_mean_size": 10.5}}}]}